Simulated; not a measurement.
{"material": "I4/mmm MoSi₂(101) on Fm-3m CrN(100)", "family": "metals on semiconductors and insulators", "design": {"substrate": "CrN", "film": "MoSi2", "fit": 1}, "method": "One abrupt interface between two stoichiometric slabs in vacuum, at 0 K, with the film strained to the substrate. Indices are on the axes of each space group's standard setting. Each crystal was relaxed beforehand in r²SCAN+rVV10 in VASP. The learned potential PET-MAD ranked its faces and endings, and with D3 chose the arrangement, and but for magnetic metals and some other magnets set the film's thinning and inner displacements and each slab's far face, which DFT holds as they are. r²SCAN+rVV10 in our DFT code (PAW, 480 eV, dipole correction) relaxed up to 6 Å on each side of the interface, and the same atoms of each slab alone, for up to three pairs of endings. The values are those of the pair with the highest work of separation less the cost of its two cuts, which is the potential's less what the bare slabs gain in DFT. Band edges are those of the unstrained bulk crystals in HSE06, plus any spin–orbit shift from r²SCAN in VASP, lined up by the atoms' potentials in each slab's middle, and followed to the interface along any field there.", "check_against_measurements": {"summary": "The barriers were compared with published measurements on 249 pairs, whatever face was measured and with a pair's two barriers related by its measured gap, and were 0.45 eV off for electrons and 0.53 for holes (root mean square), with the largest misses on wide gaps. Their differences between two substrates under one metal beat predicting none, though for electrons only narrowly without the gaps of over 5 eV, but those between two metals on one substrate didn't: they were 0.44 eV off against 0.38, though 70% of those measured at 0.2 eV or more had the right sign. The works were compared with those of 62 pairs, mostly from liquid drops on ceramics or glass and then raised by 28% (the median by which the solid metals' calculated surface energies exceed their liquids' measured surface tensions), and were 0.76 J/m² too high on average, most of all on nitrides, SiC and diamond, and their differences were worse than predicting none (1.04 against 0.54 J/m²). The dipole is unchecked. Where two metals' barriers were calculated to differ by 0.65 eV or more, the measured difference was typically a third of that, so a ranking of metals is the calculation's, and may not hold in real contacts. The 25 electron barriers that were calculated at 0.6 eV or less, with 1.5 eV or more for holes, were 0.5 eV too low on average. About a fifth of the library was added after this comparison: most of its magnets, ordered alloys and semimetals, every crystal of over 24 atoms, and those with Pr, Nd or a noble gas. Eleven electron barriers with those metals, seven of them Cr's, were then 0.77 eV off, or 0.43 without Cr on BN, which was 2.2 eV too low. Three more were stopped unfinished.", "properties": {"electron barrier": {"bar": "missed, with an error in a change of substrate of 0.63 eV, against a bar of 0.40 and 1.31 for predicting no change", "least_change_taken_as_resolved": "0.65 eV"}, "hole barrier": {"bar": "missed, with an error in a change of substrate of 0.80 eV, against a bar of 0.40 and 1.71 for predicting no change", "least_change_taken_as_resolved": "0.8 eV"}}, "failed": {"a barrier's change between two metals on one substrate": "an error of 0.44 eV, against a bar of 0.40 and 0.38 for predicting no change", "work of separation": "an error in a change of 1.04 J/m², against a bar of 0.45 and 0.54 for predicting no change"}}, "known_limit": "Against measurements of liquid metals on crystals with a gap, this method's works of separation did worse than predicting no change. They are those of ideal, clean faces, and can be many times the measured ones, above all on diamond, SiC and nitrides. Our DFT code often warns that a k-mesh, which is shifted off Γ, lacks the crystal's symmetry. For 107 bulk crystals with that warning, the HSE06 gaps were within 0.1 eV of VASP's. Its effect on the slabs is untested.", "warnings": ["Real CrN has another antiferromagnetic order than this one.", "HSE06 can miss a magnet's gap by over 1 eV. It makes those of iron(III)'s and chromium(III)'s oxides too wide, and those of manganese(II)'s compounds too narrow.", "Nothing tests how far the two crystals would react in time, or whether this interface could be grown. Other faces, endings or oxygen contents can give very different values."], "caution": "Some of these results are doubtful; see the notes after them.", "substrate": {"formula": "CrN", "space_group": "Fm-3m", "lattice_lengths_A": [4.15, 4.15, 4.15], "face": "(100)", "cells_in_the_ending": 1, "outer_planes_before_relaxing": "Cr₂N₂, Cr₂N₂ at 2.1 Å", "on_the_relaxed_bare_face": "each element's outermost atom lies at a depth of 0.0 Å for N and 0.1 Å for Cr", "space_group_note": "The group is that without the spins. The cell was relaxed in a magnetic order of lower symmetry.", "hse06_gap_eV": 1.62, "r2scan_rvv10_gap_without_spin_orbit_coupling_eV": 0.29, "spin_orbit_coupling_included": false, "bare_ionisation_energy_eV": 4.91, "bare_electron_affinity_eV": 3.3}, "film": {"formula": "MoSi2", "space_group": "I4/mmm", "lattice_lengths_A": [3.198, 3.198, 7.817], "face": "(101)", "cells_in_the_ending": 1, "outer_planes_before_relaxing": "Si, Mo at 1.0 Å, Si at 2.0 Å, Si at 3.0 Å", "on_the_relaxed_bare_face": "each element's outermost atom lies at a depth of 0.0 Å for Si and 0.9 Å for Mo", "note": "The lattice lengths are the unstrained crystal's, and the bare levels the strained film's.", "bare_work_function_eV": 5.09}, "fit": "5 cells of MoSi₂(101) on 4 of CrN(100), with [13-1] along [01-3], in 68.8 Å² and 236 atoms; the film is strained by +2.1% and −0.2% in the plane and −0.2% along its normal", "values": {"electron_barrier_eV": 0.75, "hole_barrier_eV": 0.87, "work_of_separation_J_per_m2": 2.13, "shortest_distance_across_A": 1.81, "interface_dipole_eV": 1.05}, "standard_errors": {}, "definitions": {"electron_barrier_eV": "The substrate's conduction edge less the Fermi level.", "hole_barrier_eV": "The Fermi level less the substrate's valence edge.", "work_of_separation_J_per_m2": "The energy to part the interface into two relaxed slabs, with the film still strained.", "shortest_distance_across_A": "The shortest distance between an atom of the substrate and one of the film.", "interface_dipole_eV": "How far joining raises the film's levels against the substrate's, from where a common vacuum level puts them."}, "search": ["the learned potential PET-MAD, with D3's dispersion, relaxed 32 placings, and has a work of separation of 1.27 J/m² for this one", "CrN ends, before relaxing and in one cell of its face, in Cr₂N₂, Cr₂N₂ at 2.1 Å", "MoSi₂ ends, before relaxing and in one cell of its face, in Si, Mo at 1.0 Å, Si at 2.0 Å, Si at 3.0 Å", "the potential has no spin, and was given Al in place of Cr", "in the search, magnetic CrN kept its bulk's structure throughout"], "other_endings": [], "bonding": "shortest distance across 1.81 Å (Si–N, the film's atom first); contacts within 1.17 times their covalent radii and 0.7 Å of both atoms' shortest: Si–N 7.3 per nm² at 1.81–1.96 Å, Si–Cr 5.8 per nm² at 2.47–2.57 Å, Mo–Cr 8.7 per nm² at 2.94–3.24 Å", "magnetism": ["bulk CrN is antiferromagnetic, with 2.8 µB on Cr, which came lowest from 3 collinear starts in VASP's r²SCAN before it was relaxed, by 23 meV for each magnetic atom; longer and non-collinear orders weren't tried, and the real crystal's may differ", "in our DFT code's spheres, which differ from VASP's, its magnetic atoms nearest the interface have 2.2 to 2.5 µB on Cr, against 2.3 µB on Cr at the bare face; inside the slab they have 2.3 to 2.4 µB on Cr", "CrN's cells are counted as magnetic ones, and its slab's moments needn't cancel", "with spins started as in the bulk, the joined cell has −0.9 µB, and its parts 0.0"], "moments_of_the_structures_atoms_bohr_magnetons": [2.42, -0.0, -2.42, 0.0, 2.35, 0.04, -2.35, -0.04, 2.37, -0.0, -2.37, 0.0, 2.36, -0.0, -2.36, 0.0, 2.36, 0.0, -2.36, -0.0, 2.36, 0.0, -2.36, -0.0, 2.37, 0.0, -2.37, -0.0, 2.32, -0.0, -2.37, -0.0, 2.35, -0.01, -2.36, -0.01, 2.34, -0.0, -2.26, -0.02, 2.3, 0.02, -2.31, -0.02, 2.42, -0.0, -2.42, 0.0, 2.35, 0.04, -2.35, -0.04, 2.37, -0.0, -2.37, 0.0, 2.36, -0.0, -2.36, 0.0, 2.36, 0.0, -2.36, -0.0, 2.36, 0.0, -2.37, -0.0, 2.37, -0.0, -2.37, -0.0, 2.36, -0.0, -2.36, -0.0, 2.35, -0.0, -2.33, 0.01, 2.34, 0.01, -2.34, -0.0, 2.31, -0.01, -2.47, 0.02, 2.42, -0.0, -2.42, 0.0, 2.35, 0.04, -2.35, -0.04, 2.37, -0.0, -2.37, 0.0, 2.36, -0.0, -2.36, 0.0, 2.36, 0.0, -2.36, -0.0, 2.36, 0.0, -2.36, -0.0, 2.36, 0.0, -2.37, -0.0, 2.36, 0.0, -2.33, -0.0, 2.34, 0.01, -2.35, -0.0, 2.29, -0.0, -2.34, -0.01, 2.45, -0.03, -2.16, 0.0, 2.42, -0.0, -2.42, 0.0, 2.35, 0.04, -2.35, -0.04, 2.37, -0.0, -2.37, 0.0, 2.36, -0.0, -2.36, 0.0, 2.36, 0.0, -2.36, -0.0, 2.36, 0.0, -2.36, -0.0, 2.36, -0.0, -2.36, -0.0, 2.37, 0.0, -2.32, -0.0, 2.34, 0.01, -2.34, 0.01, 2.22, -0.0, -2.36, 0.01, 2.28, -0.0, -2.43, -0.02, 0.0, -0.01, 0.0, 0.0, -0.01, -0.0, -0.0, 0.0, -0.0, -0.01, -0.12, 0.02, 0.0, -0.0, -0.0, -0.0, -0.0, -0.0, 0.0, -0.05, -0.01, 0.01, 0.08, -0.02, 0.0, 0.0, 0.0, 0.0, -0.0, -0.0, -0.0, -0.02, 0.01, -0.01, -0.24, 0.01, -0.0, -0.01, 0.0, -0.0, -0.01, -0.0, -0.0, 0.0, 0.0, 0.0, -0.07, 0.0, 0.0, 0.0, -0.0, -0.0, 0.0, -0.0, 0.0, -0.03, -0.0, -0.0, 0.03, -0.01], "structure": {"cell_A": [[2.985, 5.765, 0.0], [-8.956, 5.765, 0.0], [0.0, 0.0, 48.0]], "symbols": "Cr N Cr N Cr N Cr N Cr N Cr N Cr N Cr N Cr N Cr N Cr N Cr N Cr N Cr N Cr N Cr N Cr N Cr N Cr N Cr N Cr N Cr N Cr N Cr N Cr N Cr N Cr N Cr N Cr N Cr N Cr N Cr N Cr N Cr N Cr N Cr N Cr N Cr N Cr N Cr N Cr N Cr N Cr N Cr N Cr N Cr N Cr N Cr N Cr N Cr N Cr N Cr N Cr N Cr N Cr N Cr N Cr N Cr N Cr N Cr N Cr N Cr N Cr N Cr N Cr N Cr N Cr N Cr N Cr N Cr N Cr N Cr N Cr N Cr N Cr N Cr N Cr N Cr N Cr N Cr N Cr N Cr N Cr N Cr N Cr N Cr N Cr N Cr N Si Mo Si Si Mo Si Si Mo Si Si Mo Si Si Mo Si Si Mo Si Si Mo Si Si Mo Si Si Mo Si Si Mo Si Si Mo Si Si Mo Si Si Mo Si Si Mo Si Si Mo Si Si Mo Si Si Mo Si Si Mo Si Si Mo Si Si Mo Si", "substrate_atoms": 176, "positions_from_the_learned_potential_A": [[-2.99, 7.6, 7.4], [-4.48, 9.05, 7.4], [-5.97, 4.72, 7.4], [-4.48, 6.16, 7.4], [-4.48, 9.15, 9.47], [-5.97, 4.83, 9.47], [-4.48, 6.27, 9.47], [-2.99, 7.71, 9.47], [-5.97, 4.93, 11.54], [-4.48, 6.37, 11.54], [-2.99, 7.81, 11.54], [-4.48, 9.25, 11.54], [-4.48, 6.48, 13.62], [-2.99, 7.92, 13.62], [-4.48, 9.36, 13.62], [-5.97, 5.03, 13.62], [-2.99, 8.02, 15.69], [-4.48, 9.46, 15.69], [-5.97, 5.14, 15.69], [-4.48, 6.58, 15.69], [-4.48, 9.57, 17.76], [-5.97, 5.24, 17.76], [-4.48, 6.68, 17.76], [-2.99, 8.13, 17.76], [-5.97, 5.35, 19.83], [-4.48, 6.79, 19.83], [-2.99, 8.23, 19.83], [-4.48, 9.67, 19.83], [-4.48, 6.89, 21.91], [-2.99, 8.34, 21.91], [-4.48, 9.78, 21.91], [-5.97, 5.45, 21.91], [-2.99, 8.44, 23.98], [-4.48, 9.88, 23.98], [-5.97, 5.56, 23.98], [-4.48, 7.0, 23.98], [-4.48, 9.99, 26.05], [-5.97, 5.66, 26.05], [-4.48, 7.1, 26.05], [-2.99, 8.54, 26.05], [-5.97, 5.77, 28.12], [-4.48, 7.21, 28.12], [-5.97, 8.65, 28.12], [-4.48, 10.09, 28.12], [-0.0, 7.6, 7.4], [-4.48, 3.28, 7.4], [-2.99, 4.72, 7.4], [-1.49, 6.16, 7.4], [-4.48, 3.38, 9.47], [-2.99, 4.83, 9.47], [-1.49, 6.27, 9.47], [-2.99, 1.94, 9.47], [-2.99, 4.93, 11.54], [-1.49, 6.37, 11.54], [-2.99, 2.05, 11.54], [-4.48, 3.49, 11.54], [-1.49, 6.48, 13.62], [-2.99, 2.15, 13.62], [-4.48, 3.59, 13.62], [-2.99, 5.03, 13.62], [-2.99, 2.26, 15.69], [-4.48, 3.7, 15.69], [-2.99, 5.14, 15.69], [-1.49, 6.58, 15.69], [-4.48, 3.8, 17.76], [-2.99, 5.24, 17.76], [-1.49, 6.68, 17.76], [-2.99, 2.36, 17.76], [-2.99, 5.35, 19.83], [-1.49, 6.79, 19.83], [-2.99, 2.47, 19.83], [-4.48, 3.91, 19.83], [-1.49, 6.89, 21.91], [-2.99, 2.57, 21.91], [-4.48, 4.01, 21.91], [-2.99, 5.45, 21.91], [-2.99, 2.67, 23.98], [-4.48, 4.12, 23.98], [-2.99, 5.56, 23.98], [-1.49, 7.0, 23.98], [-4.48, 4.22, 26.05], [-2.99, 5.66, 26.05], [-1.49, 7.1, 26.05], [-2.99, 2.78, 26.05], [-2.99, 5.77, 28.12], [-1.49, 7.21, 28.12], [-2.99, 8.65, 28.12], [-4.48, 4.32, 28.12], [-5.97, 7.6, 7.4], [1.49, 3.28, 7.4], [-5.97, 10.49, 7.4], [-7.46, 6.16, 7.4], [1.49, 3.38, 9.47], [-5.97, 10.59, 9.47], [-7.46, 6.27, 9.47], [-5.97, 7.71, 9.47], [-5.97, 10.7, 11.54], [-7.46, 6.37, 11.54], [-5.97, 7.81, 11.54], [1.49, 3.49, 11.54], [-7.46, 6.48, 13.62], [-5.97, 7.92, 13.62], [1.49, 3.59, 13.62], [-5.97, 10.8, 13.62], [-5.97, 8.02, 15.69], [1.49, 3.7, 15.69], [-5.97, 10.9, 15.69], [-7.46, 6.58, 15.69], [1.49, 3.8, 17.76], [-5.97, 11.01, 17.76], [-7.46, 6.68, 17.76], [-5.97, 8.13, 17.76], [-5.97, 11.11, 19.83], [-7.46, 6.79, 19.83], [-5.97, 8.23, 19.83], [1.49, 3.91, 19.83], [-7.46, 6.89, 21.91], [-5.97, 8.34, 21.91], [1.49, 4.01, 21.91], [-5.97, 11.22, 21.91], [-5.97, 8.44, 23.98], [1.49, 4.12, 23.98], [-5.97, 11.32, 23.98], [-7.46, 7.0, 23.98], [1.49, 4.22, 26.05], [-5.97, 11.43, 26.05], [-7.46, 7.1, 26.05], [-5.97, 8.54, 26.05], [0.0, 0.0, 28.12], [-7.46, 7.21, 28.12], [0.0, 2.88, 28.12], [1.49, 4.32, 28.12], [-0.0, 1.84, 7.4], [-1.49, 3.28, 7.4], [-0.0, 4.72, 7.4], [1.49, 6.16, 7.4], [-1.49, 3.38, 9.47], [-0.0, 4.83, 9.47], [1.49, 6.27, 9.47], [-0.0, 1.94, 9.47], [-0.0, 4.93, 11.54], [1.49, 6.37, 11.54], [-0.0, 2.05, 11.54], [-1.49, 3.49, 11.54], [1.49, 6.48, 13.62], [-0.0, 2.15, 13.62], [-1.49, 3.59, 13.62], [-0.0, 5.03, 13.62], [-0.0, 2.26, 15.69], [-1.49, 3.7, 15.69], [-0.0, 5.14, 15.69], [1.49, 6.58, 15.69], [-1.49, 3.8, 17.76], [-0.0, 5.24, 17.76], [1.49, 6.68, 17.76], [-0.0, 2.36, 17.76], [-0.0, 5.35, 19.83], [-1.49, 1.02, 19.83], [-0.0, 2.47, 19.83], [-1.49, 3.91, 19.83], [-1.49, 1.13, 21.91], [-0.0, 2.57, 21.91], [-1.49, 4.01, 21.91], [-0.0, 5.45, 21.91], [-0.0, 2.67, 23.98], [-1.49, 4.12, 23.98], [-0.0, 5.56, 23.98], [-1.49, 1.23, 23.98], [-1.49, 4.22, 26.05], [0.0, 5.66, 26.05], [-1.49, 1.34, 26.05], [-0.0, 2.78, 26.05], [0.0, 5.77, 28.12], [-1.49, 1.44, 28.12], [-2.99, 2.88, 28.12], [-1.49, 4.32, 28.12], [0.95, 3.83, 40.6], [-7.14, 7.26, 39.73], [-0.3, 2.6, 38.83], [-8.41, 6.07, 37.87], [-7.55, 8.35, 36.84], [-0.72, 3.73, 35.88], [0.12, 1.46, 34.9], [0.98, 3.74, 33.92], [-7.1, 7.18, 32.91], [-0.25, 2.62, 31.95], [-5.36, 7.18, 30.88], [-7.56, 7.68, 29.91], [-2.03, 7.28, 40.6], [-1.17, 4.95, 39.73], [-3.29, 6.05, 38.83], [-2.44, 3.76, 37.87], [-1.58, 6.05, 36.84], [-3.71, 7.19, 35.88], [-2.86, 4.92, 34.9], [-2.0, 7.2, 33.94], [-1.13, 4.91, 32.91], [-3.31, 6.06, 31.96], [0.55, 4.99, 31.03], [-1.5, 6.17, 30.26], [-5.02, 10.74, 40.6], [-4.16, 8.41, 39.73], [-6.27, 9.51, 38.83], [-5.43, 7.22, 37.87], [-4.57, 9.51, 36.84], [2.26, 4.88, 35.88], [-5.86, 8.37, 34.9], [-5.0, 10.64, 33.96], [-4.16, 8.34, 32.94], [-6.35, 9.44, 31.92], [-2.47, 8.37, 31.14], [-4.5, 9.62, 30.12], [-2.03, 2.67, 40.6], [1.81, 6.11, 39.73], [-0.3, 7.21, 38.83], [0.55, 4.92, 37.87], [-1.58, 1.44, 36.84], [-3.71, 2.57, 35.88], [0.12, 6.08, 34.91], [-2.0, 2.62, 33.91], [1.8, 6.02, 32.98], [-0.25, 7.28, 32.0], [-8.46, 5.93, 31.2], [-1.47, 1.37, 30.06], [-5.02, 6.13, 40.6], [-4.16, 3.8, 39.73], [-6.27, 4.9, 38.83], [-2.44, 8.38, 37.87], [-4.57, 4.89, 36.84], [-6.69, 6.03, 35.88], [-2.86, 9.52, 34.9], [-4.99, 6.06, 33.9], [-4.1, 3.75, 32.9], [-6.27, 4.9, 32.03], [-2.35, 3.77, 30.91], [-4.58, 4.6, 30.03]], "relaxed_positions_A": [[-2.99, 7.6, 7.4], [-4.48, 9.05, 7.4], [-5.97, 4.72, 7.4], [-4.48, 6.16, 7.4], [-4.48, 9.15, 9.47], [-5.97, 4.83, 9.47], [-4.48, 6.27, 9.47], [-2.99, 7.71, 9.47], [-5.97, 4.93, 11.54], [-4.48, 6.37, 11.54], [-2.99, 7.81, 11.54], [-4.48, 9.25, 11.54], [-4.48, 6.48, 13.62], [-2.99, 7.92, 13.62], [-4.48, 9.36, 13.62], [-5.97, 5.03, 13.62], [-2.99, 8.02, 15.69], [-4.48, 9.46, 15.69], [-5.97, 5.14, 15.69], [-4.48, 6.58, 15.69], [-4.48, 9.57, 17.76], [-5.97, 5.24, 17.76], [-4.48, 6.68, 17.76], [-2.99, 8.13, 17.76], [-5.97, 5.35, 19.83], [-4.48, 6.79, 19.83], [-2.99, 8.23, 19.83], [-4.48, 9.67, 19.83], [-4.48, 6.89, 21.91], [-2.99, 8.34, 21.91], [-4.48, 9.78, 21.91], [-5.97, 5.45, 21.91], [-2.99, 8.43, 23.99], [-4.47, 9.88, 24.0], [-5.97, 5.56, 23.98], [-4.48, 7.0, 23.93], [-4.47, 9.98, 26.08], [-5.99, 5.67, 26.05], [-4.48, 7.1, 26.02], [-2.97, 8.54, 26.06], [-5.94, 5.91, 28.13], [-4.45, 7.2, 27.99], [-5.94, 8.6, 28.08], [-4.45, 10.05, 28.25], [0.0, 7.6, 7.4], [-4.48, 3.28, 7.4], [-2.99, 4.72, 7.4], [-1.49, 6.16, 7.4], [-4.48, 3.38, 9.47], [-2.99, 4.83, 9.47], [-1.49, 6.27, 9.47], [-2.99, 1.94, 9.47], [-2.99, 4.93, 11.54], [-1.49, 6.37, 11.54], [-2.99, 2.05, 11.54], [-4.48, 3.49, 11.54], [-1.49, 6.48, 13.62], [-2.99, 2.15, 13.62], [-4.48, 3.59, 13.62], [-2.99, 5.03, 13.62], [-2.99, 2.26, 15.69], [-4.48, 3.7, 15.69], [-2.99, 5.14, 15.69], [-1.49, 6.58, 15.69], [-4.48, 3.8, 17.76], [-2.99, 5.24, 17.76], [-1.49, 6.68, 17.76], [-2.99, 2.36, 17.76], [-2.99, 5.35, 19.83], [-1.49, 6.79, 19.83], [-2.99, 2.47, 19.83], [-4.48, 3.91, 19.83], [-1.49, 6.89, 21.91], [-2.99, 2.57, 21.91], [-4.48, 4.01, 21.91], [-2.99, 5.45, 21.91], [-2.99, 2.67, 23.98], [-4.48, 4.11, 23.98], [-2.99, 5.55, 23.97], [-1.49, 6.99, 24.0], [-4.5, 4.22, 26.04], [-3.0, 5.66, 26.02], [-1.48, 7.07, 26.06], [-3.01, 2.77, 26.06], [-2.98, 5.7, 28.05], [-1.5, 7.11, 28.35], [-2.97, 8.56, 28.17], [-4.53, 4.36, 28.16], [-5.97, 7.6, 7.4], [1.49, 3.28, 7.4], [-5.97, 10.49, 7.4], [-7.46, 6.16, 7.4], [1.49, 3.38, 9.47], [-5.97, 10.59, 9.47], [-7.46, 6.27, 9.47], [-5.97, 7.71, 9.47], [-5.97, 10.7, 11.54], [-7.46, 6.37, 11.54], [-5.97, 7.81, 11.54], [1.49, 3.49, 11.54], [-7.46, 6.48, 13.62], [-5.97, 7.92, 13.62], [1.49, 3.59, 13.62], [-5.97, 10.8, 13.62], [-5.97, 8.02, 15.69], [1.49, 3.7, 15.69], [-5.97, 10.9, 15.69], [-7.46, 6.58, 15.69], [1.49, 3.8, 17.76], [-5.97, 11.01, 17.76], [-7.46, 6.68, 17.76], [-5.97, 8.13, 17.76], [-5.97, 11.11, 19.83], [-7.46, 6.79, 19.83], [-5.97, 8.23, 19.83], [1.49, 3.91, 19.83], [-7.46, 6.89, 21.91], [-5.97, 8.34, 21.91], [1.49, 4.01, 21.91], [-5.97, 11.22, 21.91], [-5.96, 8.44, 23.97], [1.5, 4.12, 23.95], [-5.97, 11.32, 23.99], [-7.46, 7.0, 23.97], [1.51, 4.23, 26.03], [-5.96, 11.44, 26.05], [-7.48, 7.12, 26.03], [-5.97, 8.56, 26.03], [0.02, -0.03, 28.23], [-7.5, 7.28, 28.11], [0.02, 3.08, 28.04], [1.53, 4.35, 28.04], [0.0, 1.84, 7.4], [-1.49, 3.28, 7.4], [0.0, 4.72, 7.4], [1.49, 6.16, 7.4], [-1.49, 3.38, 9.47], [0.0, 4.83, 9.47], [1.49, 6.27, 9.47], [0.0, 1.94, 9.47], [0.0, 4.93, 11.54], [1.49, 6.37, 11.54], [0.0, 2.05, 11.54], [-1.49, 3.49, 11.54], [1.49, 6.48, 13.62], [0.0, 2.15, 13.62], [-1.49, 3.59, 13.62], [0.0, 5.03, 13.62], [0.0, 2.26, 15.69], [-1.49, 3.7, 15.69], [0.0, 5.14, 15.69], [1.49, 6.58, 15.69], [-1.49, 3.8, 17.76], [0.0, 5.24, 17.76], [1.49, 6.68, 17.76], [0.0, 2.36, 17.76], [0.0, 5.35, 19.83], [-1.49, 1.02, 19.83], [0.0, 2.47, 19.83], [-1.49, 3.91, 19.83], [-1.49, 1.13, 21.91], [0.0, 2.57, 21.91], [-1.49, 4.01, 21.91], [0.0, 5.45, 21.91], [0.0, 2.68, 23.96], [-1.5, 4.11, 23.93], [0.0, 5.55, 23.98], [-1.49, 1.23, 23.99], [-1.51, 4.22, 25.99], [0.0, 5.67, 26.04], [-1.49, 1.34, 26.07], [-0.01, 2.78, 26.03], [0.02, 5.69, 28.11], [-1.49, 1.47, 28.2], [-2.95, 2.96, 28.2], [-1.5, 4.32, 27.95], [0.84, 3.91, 40.58], [-7.26, 7.34, 39.72], [-0.42, 2.68, 38.81], [-8.53, 6.15, 37.85], [-7.67, 8.44, 36.83], [-0.84, 3.81, 35.86], [0.01, 1.51, 34.88], [0.86, 3.81, 33.91], [-7.22, 7.25, 32.9], [-0.39, 2.66, 31.87], [-5.51, 7.21, 30.97], [-7.63, 7.86, 29.89], [-2.15, 7.37, 40.58], [-1.29, 5.04, 39.72], [-3.41, 6.14, 38.81], [-2.56, 3.85, 37.85], [-1.7, 6.13, 36.83], [-3.82, 7.27, 35.86], [-2.97, 4.98, 34.87], [-2.11, 7.28, 33.91], [-1.25, 4.97, 32.9], [-3.4, 6.12, 31.87], [0.45, 4.94, 30.94], [-1.56, 6.2, 30.08], [-5.13, 10.83, 40.58], [-4.27, 8.49, 39.72], [-6.39, 9.6, 38.81], [-5.54, 7.31, 37.85], [-4.68, 9.59, 36.83], [2.15, 4.96, 35.86], [-5.96, 8.43, 34.88], [-5.1, 10.72, 33.94], [-4.27, 8.41, 32.9], [-6.43, 9.5, 31.87], [-2.54, 8.41, 31.08], [-4.58, 9.61, 30.05], [-2.15, 2.75, 40.58], [1.7, 6.19, 39.72], [-0.42, 7.29, 38.81], [0.43, 5.0, 37.85], [-1.7, 1.52, 36.83], [-3.82, 2.66, 35.86], [0.01, 6.13, 34.88], [-2.11, 2.67, 33.91], [1.69, 6.09, 32.94], [-0.37, 7.31, 31.92], [-8.57, 6.0, 31.13], [-1.56, 1.4, 30.01], [-5.13, 6.21, 40.58], [-4.27, 3.88, 39.72], [-6.39, 4.98, 38.81], [-2.56, 8.46, 37.85], [-4.68, 4.98, 36.83], [-6.81, 6.12, 35.86], [-2.97, 9.59, 34.88], [-5.09, 6.12, 33.92], [-4.22, 3.82, 32.9], [-6.38, 4.96, 31.95], [-2.51, 3.81, 30.99], [-4.63, 4.73, 29.99]], "largest_force_eV_per_A": 0.037}, "notes_on_the_results": {"warnings": ["The slab of CrN carries a field, by which its levels are put 0.14 eV higher at the interface than in its middle. The values are less sure for that."]}, "run_times": ["structure search with the learned potential PET-MAD and D3 (236 atoms): 339 s on 16 vCPUs (AMD EPYC).", "r²SCAN+rVV10 potentials and edges of a bulk crystal in our DFT code (4 atoms): 5 s on 16 vCPUs (AMD EPYC).", "HSE06 band edges of a bulk crystal in our DFT code (4 atoms): 26 s on 16 vCPUs (Intel Xeon).", "r²SCAN+rVV10 relaxation of a slab in our DFT code (236 atoms): 3,387 s on 60 vCPUs (Intel Xeon).", "r²SCAN+rVV10 single point of a slab in our DFT code, 2 runs (176 to 236 atoms): 82 to 968 s each on 60 vCPUs (AMD EPYC, Intel Xeon).", "r²SCAN+rVV10 relaxation of a slab in our DFT code, 2 runs (60 to 176 atoms): 44 to 983 s each on 16 vCPUs (Intel Xeon).", "r²SCAN+rVV10 single point of a slab in our DFT code (60 atoms): 26 s on 16 vCPUs (Intel Xeon)."]}